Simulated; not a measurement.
{"formula": "CsCmGeS4", "space_group": "P2_12_12_1", "property": "orbital make-up of the electronic states", "method": {"name": "r²SCAN+rVV10, with Löwdin's projections of the states", "program": "our DFT code", "known_error": "In our tests on 61 crystals, our DFT code and VASP agreed within 0.05 eV on a centre and 1 point on a share nine times in ten, but another choice of orbitals often changes a share by 10 to 60% of itself, and typically moves a centre by 0.1 eV, or by 0.3 for an early metal's d and 0.7 for a metal's p."}, "notes": ["Our DFT code projects the states on free atoms' orbitals, made orthogonal by Löwdin's method, and our own script averages over energy, so counts and shares are approximate.", "A shell's centre is the mean energy of the middle 80% of its filled states, over all its element's atoms, and its marks are the means around their 10% and 90% points. Its count includes its share of the bonds, so a formally empty shell has one too.", "Energies are from the valence-band top, and states are counted down to −12 eV, or −17 for Cs 5p, Cm 6d, Ge 4s, Ge 4p and S 3p. A shell may have gaps between its marks, so its centre is a mean and needn't be a level. Weight in a distant band can pull a mark far out, and the centre too.", "In reality the 5f states of Cm are much changed by spin–orbit coupling and by correlation, which are left out, so their figures are only a rough guide.", "The shares of the highest filled and the lowest empty state are means over any states that are degenerate with them. Those within 0.3 eV can differ, since a flatter band nearby can outweigh that state.", "The rest of the states lies in shells that aren't named, such as most elements' outer s, or in no orbital, as between the atoms. Most metals' empty p shells aren't projected on, so their neighbours' counts and shares take in part of that weight.", "The empty d shell of Cs isn't projected on, so the other atoms' shares take in part of that weight.", "The d shell of Cm is wide enough to take in part of the neighbours' states, so its weight in the filled states can be too high.", "These states are calculated without spin–orbit coupling, which would split Cs 5p.", "The remaining notes are on the crystal's structure and ground state.", "Nearly all the compounds of Cm from which the hull is built are copies of like elements' compounds, so a missing competing phase is likelier than usual.", "The gap in r²SCAN+rVV10 is typically 20 to 30% too narrow, by our tests.", "r²SCAN+rVV10 can choose the wrong magnetic order, or give one to a crystal that really has none."], "values": {"filled_shells": {"Cs 5p": {"electrons_per_atom": 6.0, "centre_eV": -7.43, "lower_mark_eV": -7.6, "upper_mark_eV": -7.0}, "Cm 6d": {"electrons_per_atom": 1.8, "centre_eV": null, "lower_mark_eV": null, "upper_mark_eV": -0.8}, "Cm 5f": {"electrons_per_atom": 7.1, "centre_eV": -2.13, "lower_mark_eV": -2.4, "upper_mark_eV": -1.3}, "Ge 4s": {"electrons_per_atom": 1.1, "centre_eV": -9.72, "lower_mark_eV": -13.6, "upper_mark_eV": -6.3}, "Ge 4p": {"electrons_per_atom": 2.2, "centre_eV": null, "lower_mark_eV": null, "upper_mark_eV": -2.6}, "S 3p": {"electrons_per_atom": 4.7, "centre_eV": -1.75, "lower_mark_eV": -4.3, "upper_mark_eV": -0.4}}, "shares_within_0.3_eV_of_the_valence_band_top_percent": {"S 3p": 88, "Cm 5f": 7, "Cm 6d": 2, "the rest": 3}, "shares_within_0.3_eV_of_the_conduction_band_bottom_percent": {"Cm 5f": 62, "Cm 6d": 12, "S 3p": 10, "Ge 4s": 9, "Ge 4p": 1, "the rest": 5}, "shares_of_the_highest_filled_state_percent": {"S 3p": 91, "Cm 5f": 4, "Cm 6d": 3, "the rest": 2}, "shares_of_the_lowest_empty_state_percent": {"Cm 6d": 31, "S 3p": 22, "Ge 4s": 21, "Cm 5f": 16, "Ge 4p": 2, "the rest": 9}}, "structure": {"cell": {"a": 6.479, "b": 6.771, "c": 17.672}, "sites": [["Cs", "4a", 0.007, 0.0086, 0.0314], ["Cm", "4a", 0.2073, 0.0176, 0.773], ["Ge", "4a", 0.21, 0.5176, 0.1646], ["S", "4a", 0.0592, 0.0142, 0.4096], ["S", "4a", 0.061, 0.2441, 0.6447], ["S", "4a", 0.0995, 0.7528, 0.6525], ["S", "4a", 0.106, 0.5762, 0.2817]], "relaxed_in": "r²SCAN+rVV10", "starting_structure": "a guess, made by putting other elements into another crystal's structure, with its cell estimated from like compounds, by learned potentials and a fit to DFT's volumes"}, "ground_state": {"method": "r²SCAN+rVV10", "program": "our DFT code", "energy_above_hull_meV_per_atom": 0, "magnetic_order": "antiferromagnetic"}, "notes_on_the_results": {"notes": ["Part of Cm 6d lies far down, among the s bands, which pull its lower mark down to −12.0 eV, and can pull its centre too, which comes out at −3.68 eV, so neither is given as a value.", "Part of Ge 4p lies far down, among the s bands, which pull its lower mark down to −11.9 eV, and can pull its centre too, which comes out at −6.03 eV, so neither is given as a value.", "The highest energy at which Cs 5p holds most of the states is −7.21 eV, and the next band begins 0.30 eV above that."]}, "run_times": {"this_property": ["Our DFT code, r²SCAN+rVV10 single point with density of states (28 atoms, 48 k-points, 288-point k-mesh for the density of states, spin-polarised): 19 min on 16 vCPUs (Intel Xeon)."]}}